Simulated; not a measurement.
{"formula": "CsKPo", "space_group": "P4/nmm", "property": "band gap", "method": {"name": "HSE06, without phonons or spin–orbit coupling, but for the values that name the coupling", "program": "dft", "known_error": "We have no test against measurement on compounds of Po or At, and in our tests on 56 of Tl, Pb or Bi, HSE06 without spin–orbit coupling missed the measured gap by 0.5 eV on average, and was usually too wide."}, "notes": ["The change that spin–orbit coupling makes to the gap is from HSE06 made self-consistent with it.", "In our tests on 16 gaps under 4 eV, HSE06 with the coupling was 0.2 eV narrower than measured on average, and it can be 1 eV narrower in an ionic crystal.", "The remaining notes are on the crystal's structure and ground state.", "Nearly all the compounds of Po from which the hull is built are copies of like elements' compounds, so a missing competing phase is likelier than usual."], "caution": "The crystal's structure or ground state is in some doubt; see the notes after the results.", "values": {"band_gap_eV": 2.2, "gap_type": "direct", "valence_top_at": "Γ", "conduction_bottom_at": "Γ", "least_direct_gap_eV": 2.2, "band_gap_with_spin_orbit_eV": 1.54, "least_direct_gap_with_spin_orbit_eV": 1.54}, "structure": {"origin_choice": 2, "cell": {"a": 5.623, "c": 9.317}, "sites": [["Cs", "2c", 0.25, 0.25, 0.3553], ["K", "2a", 0.75, 0.25, 0], ["Po", "2c", 0.25, 0.25, 0.7693]], "relaxed_in": "r²SCAN+rVV10", "starting_structure": "a guess, made by putting other elements into another crystal's structure, with its cell estimated from like compounds, by learned potentials and a fit to DFT's volumes"}, "ground_state": {"method": "r²SCAN+rVV10", "program": "dft", "energy_above_hull_meV_per_atom": 22, "band_gap_eV": 1.92, "band_gap_with_spin_orbit_eV": 1.33, "magnetic_order": "none"}, "notes_on_the_results": {"notes": ["The remaining notes are on the crystal's structure and ground state.", "The crystal lies 22 meV per atom above another structure of this formula, one built by analogy with a form of CsKTe, in space group Pnma."]}, "run_times": {"this_property": ["HSE06 single point, 2 runs (6 atoms): 9 s (18 k-points) and 13 s (32 k-points) on 16 vCPUs (Intel Xeon).", "HSE06+SOC single point (6 atoms, 18 k-points): 1.7 min on 16 vCPUs (Intel Xeon).", "Together these used 33 vCPU-minutes."]}}